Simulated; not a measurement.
{"series": "Selective deposition: MoCl₅ [molybdenum pentachloride] on a layer of Si(nPr)(OMe)₃ [trimethoxy(propyl)silane] on each surface", "what_changes": "the surface", "about": "These values are gathered from the members' own records, and the series may have further members that aren't given here. A pair of members is compared in the methods that have both. The methods disagree on it if two put it in opposite orders, each by more than any stated margin, and it's otherwise too close to tell if one is within that margin. Signs are counted likewise. A percentage is null where the mean size is within the margin. Agreement between methods doesn't show that they're right.", "quantities": [{"quantity": "the whole precursor's adsorption energy on the full layer, in eV", "methods_and_checks": ["Plane-wave PAW DFT on slabs in the DFT code. Learned potentials proposed the structures, r²SCAN+rVV10 converged them, and any other method is a single point on those. Energies have no zero-point terms. Each member has the fastest of its searched reactions, by transition-state theory at 250 °C and 10 Pa, so the sort can change along the series. A product can fall back until its by-product leaves, or until a further step uses it up, which is assumed to take a second. An H atom that splits off an arriving molecule on a metal is assumed not to return. The layer is one packing in a small periodic cell, on an ideal slab, and a missing molecule repeats in every cell. A real layer has a range of gaps, and boundaries and dirt, and can spread aside to make room. A co-reactant can also change it, as by hydrolysing a silane's remaining ligands. So these numbers don't say whether a real film grows. No barrier in a layer has been checked against a measurement. Forty cases on layers were searched again, from another seed and with twice the effort. In r²SCAN+rVV10, 76 bound states moved by 0.06 eV on average (5% of the binding), and three were lower by 0.2 to 0.9 eV. 126 reactions' tops moved by 0.15 eV (13% of their mean distance from the gas's level): 12 were lower by 0.2 to 1.3 eV, and 14 higher by 0.2 to 1.0. So the fastest rate at 250 °C moved over a hundredfold on 17 of 75 faces. Both searches share their potentials and their rules for sites, and can miss the same path. These are calculated steps on ideal slabs, and no forecast of whether or where a film grows, even where the methods agree. A rule that we built on such steps called 22 of 50 published cases of selective deposition rightly (44%), where always saying “no selectivity” gets 25."], "members": [{"member": "amorphous HfO₂ with 6.7 OH per nm²", "r²SCAN+rVV10": -0.65, "rev-vdW-DF2": -0.59, "optB88-vdW": -0.83, "HSE06-D3(BJ)": -0.58}, {"member": "amorphous SiO₂ with 4.1 OH per nm²", "r²SCAN+rVV10": -0.54, "rev-vdW-DF2": -0.48, "optB88-vdW": -0.68, "HSE06-D3(BJ)": -0.62}, {"member": "amorphous Ta₂O₅ with 4.7 OH per nm²", "r²SCAN+rVV10": -1.19, "rev-vdW-DF2": -1.01, "optB88-vdW": -1.29, "HSE06-D3(BJ)": -1.3}, {"member": "amorphous WO₃ with 4.1 OH per nm² (a model of tungsten's native oxide)", "r²SCAN+rVV10": -0.55, "rev-vdW-DF2": -0.5, "optB88-vdW": -0.72, "HSE06-D3(BJ)": -0.67}, {"member": "bare C54-TiSi₂(001)", "r²SCAN+rVV10": -5.31, "rev-vdW-DF2": -5.0, "optB88-vdW": -5.04}, {"member": "bare Co(0001)", "r²SCAN+rVV10": -5.01, "rev-vdW-DF2": -4.1, "optB88-vdW": -4.34}, {"member": "bare Mo(110)", "note": "It's held by a transfer of charge, with no bond, and so this depends on its coverage.", "r²SCAN+rVV10": -2.21, "rev-vdW-DF2": -1.77, "optB88-vdW": -2.07}, {"member": "bare Pt(111)", "note": "It binds more strongly beyond a barrier to its entry. It's held by a transfer of charge, with no bond, and so this depends on its coverage.", "r²SCAN+rVV10": -1.53, "rev-vdW-DF2": -1.12, "optB88-vdW": -1.35}, {"member": "bare Ru(0001)", "r²SCAN+rVV10": -4.59, "rev-vdW-DF2": -3.72, "optB88-vdW": -3.71}, {"member": "bare cubic TaN(100), distorted", "note": "Our TaN(100) has only three planes, which may be too few. ", "r²SCAN+rVV10": -6.41, "rev-vdW-DF2": -5.58, "optB88-vdW": -5.72}]}, {"quantity": "the energy of the fastest reaction's top on the full layer, from the reactants, in eV"}, {"quantity": "the whole precursor's adsorption energy on the layer with one molecule missing, in eV", "methods_and_checks": ["Plane-wave PAW DFT on slabs in the DFT code. Learned potentials proposed the structures, r²SCAN+rVV10 converged them, and any other method is a single point on those. Energies have no zero-point terms. Each member has the fastest of its searched reactions, by transition-state theory at 250 °C and 10 Pa, so the sort can change along the series. A product can fall back until its by-product leaves, or until a further step uses it up, which is assumed to take a second. An H atom that splits off an arriving molecule on a metal is assumed not to return. The layer is one packing in a small periodic cell, on an ideal slab, and a missing molecule repeats in every cell. A real layer has a range of gaps, and boundaries and dirt, and can spread aside to make room. A co-reactant can also change it, as by hydrolysing a silane's remaining ligands. So these numbers don't say whether a real film grows. No barrier in a layer has been checked against a measurement. Forty cases on layers were searched again, from another seed and with twice the effort. In r²SCAN+rVV10, 76 bound states moved by 0.06 eV on average (5% of the binding), and three were lower by 0.2 to 0.9 eV. 126 reactions' tops moved by 0.15 eV (13% of their mean distance from the gas's level): 12 were lower by 0.2 to 1.3 eV, and 14 higher by 0.2 to 1.0. So the fastest rate at 250 °C moved over a hundredfold on 17 of 75 faces. Both searches share their potentials and their rules for sites, and can miss the same path. These are calculated steps on ideal slabs, and no forecast of whether or where a film grows, even where the methods agree. A rule that we built on such steps called 22 of 50 published cases of selective deposition rightly (44%), where always saying “no selectivity” gets 25."], "members": [{"member": "amorphous SiO₂ with 4.1 OH per nm²", "r²SCAN+rVV10": -1.16, "rev-vdW-DF2": -0.99, "optB88-vdW": -1.34, "HSE06-D3(BJ)": -1.22}, {"member": "amorphous Ta₂O₅ with 4.7 OH per nm²", "r²SCAN+rVV10": -1.4, "rev-vdW-DF2": -1.22, "optB88-vdW": -1.43, "HSE06-D3(BJ)": -1.54}, {"member": "amorphous WO₃ with 4.1 OH per nm² (a model of tungsten's native oxide)", "r²SCAN+rVV10": -0.95, "rev-vdW-DF2": -0.85, "optB88-vdW": -1.1, "HSE06-D3(BJ)": -1.07}, {"member": "bare C54-TiSi₂(001)", "r²SCAN+rVV10": -8.01, "rev-vdW-DF2": -7.5, "optB88-vdW": -7.58}, {"member": "bare Co(0001)", "r²SCAN+rVV10": -4.92, "rev-vdW-DF2": -4.26, "optB88-vdW": -4.27}, {"member": "bare Mo(110)", "r²SCAN+rVV10": -7.05, "rev-vdW-DF2": -6.55, "optB88-vdW": -6.53}, {"member": "bare Pt(111)", "r²SCAN+rVV10": -3.69, "rev-vdW-DF2": -3.0, "optB88-vdW": -3.02}, {"member": "bare Ru(0001)", "r²SCAN+rVV10": -6.24, "rev-vdW-DF2": -5.45, "optB88-vdW": -5.41}, {"member": "bare cubic TaN(100), distorted", "note": "Our TaN(100) has only three planes, which may be too few. ", "r²SCAN+rVV10": -7.97, "rev-vdW-DF2": -7.23, "optB88-vdW": -7.32}]}, {"quantity": "the energy of the fastest reaction's top on the layer with one molecule missing, from the reactants, in eV"}]}